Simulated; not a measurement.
{"material": "P4/nmm PrSF(001) on Cmme Pb₂OClF(010)", "family": "junctions of semiconductors and insulators", "design": {"substrate": "Pb2OClF", "film": "PrSF", "fit": 1}, "method": "One abrupt interface between two stoichiometric slabs in vacuum, at 0 K, with the film strained to the substrate. Indices are on the axes of each space group's standard setting. Each crystal was relaxed beforehand in r²SCAN+rVV10 in VASP. The learned potential PET-MAD ranked its faces and endings, and with D3 chose the arrangement, and but for magnetic metals and some other magnets set the film's thinning and inner displacements and each slab's far face, which DFT holds as they are. r²SCAN+rVV10 in our DFT code (PAW, 480 eV, dipole correction) relaxed up to 6 Å on each side of the interface, and the same atoms of each slab alone, for up to three pairs of endings. The values are those of the pair with the highest work of separation less the cost of its two cuts, which is the potential's less what the bare slabs gain in DFT. Band edges are those of the unstrained bulk crystals in HSE06, plus any spin–orbit shift from r²SCAN in VASP, lined up by the atoms' potentials in each slab's middle, and followed to the interface along any field there.", "check_against_measurements": {"summary": "The valence offsets were compared with published measurements on 103 pairs, whatever face was measured, and the conduction offsets on 40, many of them derived from measured gaps. They were 0.91 and 0.93 eV off (root mean square). Half of the valence offsets were within 0.38 eV, but 19 missed by over 1 eV, and the worst by 3.9 eV. Sorted afterwards, those with a face that is said to be made neutral by a partly filled plane, or with a warning of a field, did no better than predicting no change, and those with a gap of over 6 eV were about 1.2 eV off. The work and the dipole are unchecked. About a fifth of the library was added after this comparison: most of its magnets, ordered alloys and semimetals, every crystal of over 24 atoms, and those with Pr, Nd or a noble gas.", "properties": {"valence offset": {"bar": "missed, with a mean error in a change of 0.92 eV, against a bar of 0.35 and 1.76 for predicting no change", "least_change_taken_as_resolved": "0.95 eV"}, "conduction offset": {"bar": "missed, with a mean error in a change of 0.70 eV, against a bar of 0.35 and 1.42 for predicting no change", "least_change_taken_as_resolved": "0.95 eV"}}}, "known_limit": "Our DFT code often warns that a k-mesh, which is shifted off Γ, lacks the crystal's symmetry. For 107 bulk crystals with that warning, the HSE06 gaps were within 0.1 eV of VASP's. Its effect on the slabs is untested.", "warnings": ["The 4f electrons of Pr are held in the core, as for a trivalent atom, by pslibrary's PAW files with an added f projector that was set by agreement with VASP.", "In real PrSF, 4f levels can lie inside this gap, which may then be narrower, and neither code has them.", "Nothing tests how far the two crystals would react in time, or whether this interface could be grown. Other faces, endings or oxygen contents can give very different values."], "caution": "Some of these results are doubtful; see the notes after them.", "substrate": {"formula": "Pb2OClF", "space_group": "Cmme", "lattice_lengths_A": [5.727, 12.467, 5.735], "face": "(010)", "cells_in_the_ending": 1, "outer_planes_before_relaxing": "Cl, Pb₂ at 1.8 Å (the cut goes through a plane of Cl₂, and leaves it partly filled, with Cl)", "on_the_relaxed_bare_face": "each element's outermost atom lies at a depth of 0.0 Å for Cl, 1.4 Å for Pb, 2.7 Å for O and 2.7 Å for F", "hse06_gap_eV": 3.34, "r2scan_rvv10_gap_without_spin_orbit_coupling_eV": 2.87, "spin_orbit_coupling_included": true, "bare_ionisation_energy_eV": 7.2, "bare_electron_affinity_eV": 3.86}, "film": {"formula": "PrSF", "space_group": "P4/nmm", "lattice_lengths_A": [3.972, 3.972, 6.928], "face": "(001)", "cells_in_the_ending": 1, "outer_planes_before_relaxing": "S, Pr at 0.8 Å, F₂ at 2.4 Å", "on_the_relaxed_bare_face": "each element's outermost atom lies at a depth of 0.0 Å for S, 0.9 Å for Pr and 2.4 Å for F", "note": "The lattice lengths are the unstrained crystal's, and the bare levels the strained film's.", "hse06_gap_eV": 2.08, "r2scan_rvv10_gap_without_spin_orbit_coupling_eV": 1.63, "spin_orbit_coupling_included": true, "bare_ionisation_energy_eV": 6.88, "bare_electron_affinity_eV": 4.8}, "fit": "2 cells of PrSF(001) on 1 of Pb₂OClF(010), with [1-10] along [100], in 32.8 Å² and 66 atoms; the film is strained by +2.1% and +1.9% in the plane and −2.1% along its normal", "values": {"valence_offset_eV": 0.51, "conduction_offset_eV": -0.75, "work_of_separation_J_per_m2": 0.57, "shortest_distance_across_A": 2.88, "interface_dipole_eV": 0.18, "alignment": "straddling (type I), with the lower conduction edge in PrSF and the higher valence edge in PrSF"}, "standard_errors": {}, "definitions": {"valence_offset_eV": "The film's valence edge less the substrate's.", "conduction_offset_eV": "The film's conduction edge less the substrate's.", "work_of_separation_J_per_m2": "The energy to part the interface into two relaxed slabs, with the film still strained.", "shortest_distance_across_A": "The shortest distance between an atom of the substrate and one of the film.", "interface_dipole_eV": "How far joining raises the film's levels against the substrate's, from where a common vacuum level puts them."}, "search": ["the learned potential PET-MAD, with D3's dispersion, relaxed 32 placings, and has a work of separation of 0.56 J/m² for this one", "Pb₂OClF ends, before relaxing and in one cell of its face, in Cl, Pb₂ at 1.8 Å (the cut goes through a plane of Cl₂, and leaves it partly filled, with Cl)", "PrSF ends, before relaxing and in one cell of its face, in S, Pr at 0.8 Å, F₂ at 2.4 Å", "the potential has no spin, and was given La in place of Pr"], "other_endings": [], "bonding": "shortest distance across 2.88 Å (Pr–Cl, the film's atom first); contacts within 1.17 times their covalent radii and 0.7 Å of both atoms' shortest: Pr–Cl 3.0 per nm² at 2.88 Å", "structure": {"cell_A": [[5.727, 0.0, 0.0], [0.0, 5.735, 0.0], [0.0, 0.0, 51.84]], "symbols": "Cl Pb Pb O O F F Pb Pb Cl Cl Pb Pb O O F F Pb Pb Cl Cl Pb Pb O O F F Pb Pb Cl S Pr F F Pr S S Pr F F Pr S S Pr F F Pr S S Pr F F Pr S S Pr F F Pr S S Pr F F Pr S", "substrate_atoms": 30, "positions_from_the_learned_potential_A": [[0.0, 4.5, 6.56], [2.86, 4.42, 8.03], [5.73, 1.21, 7.99], [1.45, 0.04, 9.32], [4.27, 0.05, 9.32], [1.48, 2.91, 9.34], [4.25, 2.91, 9.34], [2.86, 1.3, 10.65], [5.72, 4.5, 10.6], [2.86, 4.46, 12.48], [0.0, 1.28, 12.48], [0.0, 4.46, 14.29], [2.86, 1.27, 14.29], [4.29, 0.0, 15.59], [1.43, 0.0, 15.59], [4.29, 2.87, 15.59], [1.43, 2.87, 15.59], [0.0, 1.27, 16.9], [2.86, 4.46, 16.9], [0.0, 4.46, 18.71], [2.86, 1.28, 18.71], [2.86, 4.46, 20.54], [0.0, 1.23, 20.58], [1.45, 5.69, 21.87], [4.28, 5.69, 21.87], [1.46, 2.85, 21.84], [4.27, 2.85, 21.85], [2.86, 1.31, 23.16], [0.0, 4.46, 23.19], [0.0, 1.35, 24.51], [0.02, 1.3, 45.28], [2.88, 1.3, 44.39], [1.45, 2.73, 42.78], [1.44, 5.59, 42.78], [0.01, 1.29, 41.18], [2.87, 1.29, 40.36], [0.01, 1.29, 38.28], [2.87, 1.29, 37.48], [1.44, 2.73, 35.93], [1.44, 5.59, 35.93], [0.01, 1.29, 34.38], [2.87, 1.29, 33.58], [0.01, 1.29, 31.5], [2.87, 1.29, 30.67], [1.45, 2.73, 29.08], [1.45, 5.59, 29.08], [0.01, 1.29, 27.39], [2.87, 1.27, 26.6], [2.88, 4.17, 45.28], [0.02, 4.16, 44.39], [4.31, 5.6, 42.78], [4.31, 2.72, 42.78], [2.87, 4.16, 41.18], [0.01, 4.16, 40.36], [2.87, 4.16, 38.28], [0.01, 4.16, 37.48], [4.3, 5.59, 35.93], [4.3, 2.73, 35.93], [2.87, 4.16, 34.38], [0.01, 4.16, 33.58], [2.87, 4.16, 31.5], [0.01, 4.16, 30.67], [4.3, 5.59, 29.08], [4.3, 2.73, 29.08], [2.87, 4.17, 27.55], [0.01, 4.18, 26.61]], "relaxed_positions_A": [[0.0, 4.5, 6.56], [2.86, 4.42, 8.03], [5.73, 1.21, 7.99], [1.45, 0.04, 9.32], [4.27, 0.05, 9.32], [1.48, 2.91, 9.34], [4.25, 2.91, 9.34], [2.86, 1.3, 10.65], [5.72, 4.5, 10.6], [2.86, 4.46, 12.48], [0.0, 1.28, 12.48], [0.0, 4.46, 14.29], [2.86, 1.27, 14.29], [4.29, 0.0, 15.59], [1.43, 0.0, 15.59], [4.29, 2.87, 15.59], [1.43, 2.87, 15.59], [0.0, 1.27, 16.9], [2.86, 4.46, 16.9], [0.0, 4.46, 18.71], [2.86, 1.28, 18.71], [2.86, 4.47, 20.53], [-0.0, 1.23, 20.57], [1.45, 5.7, 21.87], [4.27, 5.7, 21.87], [1.46, 2.86, 21.83], [4.27, 2.86, 21.83], [2.86, 1.33, 23.15], [0.0, 4.47, 23.17], [0.0, 1.35, 24.51], [0.02, 1.29, 45.17], [2.88, 1.28, 44.29], [1.45, 2.72, 42.67], [1.44, 5.58, 42.68], [0.01, 1.28, 41.08], [2.87, 1.28, 40.25], [0.01, 1.28, 38.18], [2.87, 1.28, 37.37], [1.44, 2.72, 35.83], [1.44, 5.58, 35.82], [0.01, 1.28, 34.28], [2.87, 1.28, 33.47], [0.01, 1.28, 31.4], [2.87, 1.28, 30.59], [1.44, 2.71, 29.04], [1.44, 5.58, 29.05], [0.01, 1.28, 27.39], [2.87, 1.25, 26.6], [2.88, 4.16, 45.17], [0.02, 4.15, 44.29], [4.31, 5.58, 42.67], [4.31, 2.71, 42.68], [2.87, 4.15, 41.08], [0.01, 4.15, 40.25], [2.87, 4.15, 38.18], [0.01, 4.15, 37.37], [4.3, 5.58, 35.83], [4.3, 2.72, 35.82], [2.87, 4.15, 34.28], [0.01, 4.15, 33.47], [2.87, 4.15, 31.4], [0.01, 4.15, 30.58], [4.3, 5.58, 29.05], [4.3, 2.71, 29.04], [2.87, 4.15, 27.59], [0.01, 4.16, 26.62]], "largest_force_eV_per_A": 0.023}, "notes_on_the_results": {"warnings": ["Pb₂OClF's bare levels, and so the dipole, are those of its partly filled plane, and may be far from a real surface's. So may the line-up, where the crystals hardly bond."]}, "run_times": ["structure search with the learned potential PET-MAD and D3 (66 atoms): 168 s on 16 vCPUs (AMD EPYC).", "r²SCAN+rVV10 potentials and edges of a bulk crystal in our DFT code, 2 runs (6 to 10 atoms): 6 to 8 s each on 16 vCPUs (AMD EPYC, Intel Xeon).", "HSE06 band edges of a bulk crystal in our DFT code (10 atoms): 8 s on 16 vCPUs (AMD EPYC).", "HSE06 band edges of a bulk crystal in our DFT code (6 atoms): 21 s on 16 vCPUs (Intel Xeon).", "r²SCAN+rVV10 relaxation of a slab in our DFT code, 3 runs (30 to 66 atoms): 33 to 137 s each on 16 vCPUs (AMD EPYC).", "r²SCAN+rVV10 single point of a slab in our DFT code, 3 runs (30 to 66 atoms): 18 to 102 s each on 16 vCPUs (AMD EPYC, Intel Xeon)."]}